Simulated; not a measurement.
{"property": "migration barrier, by several methods", "host": "GaP", "host_structure": "zinc-blende", "defect": "interstitial Ta", "charge": 2, "unpaired_electrons": 3, "definition": "The highest point of the lowest path that was found on which the guest can travel without end in at least one direction, counted from the defect's lowest form (a form is a relaxed local minimum), at a fixed charge and spin. As for diffusion in equilibrium, the path needn't pass through that form, though a guest that starts there has to get out of it first. The guest may take a host atom's site while that atom stays beside it (within 3.3 Å for the lowest form, unless the path has a lower one, and about 4.7 Å on the way, or 0.3 Å more in the larger cell). It leaves out the energy to form the defect, and any trapping at others. That path is r²SCAN's, for travel in all three dimensions. A rough first look in r²SCAN tried the charges +4, +3, +2, +1 and 0. This one was taken as the lowest of those over part of the gap. It needn't be the stable one at a given Fermi level.", "in_every_method": "The structures are r²SCAN's, in fixed supercells on the host's r²SCAN lattice, and the other methods' values are at those. A method shares the doubts of those that it builds on. There is no zero-point, thermal or spin–orbit term, and the two functionals have no added dispersion term. The number of unpaired electrons is held. A charged cell has a uniform background, and no correction, which would nearly cancel in a barrier.", "check_against_measurements": "The measured barriers were of guests and vacancies, mostly in silicon, all under 2.1 eV, and none of a halogen. RPA+ and CCSD(T) came no nearer than r²SCAN. The search can miss a lower form or path, which no later method would mend, and a measured barrier can include trapping or be along a harder direction.", "methods": [{"method": "r²SCAN", "program": "dft", "how": "Plane-wave PAW DFT, on the host's r²SCAN lattice, with the supercell fixed and all atoms free. Forms were relaxed from many starts and joined by climbing-image elastic bands, in r²SCAN at 420 eV, in 64 sites with 2×2×2 k-points. The search then went on from its low forms and hops in 216 sites with one mean-value k-point. In all it took 166 relaxations and 98 bands in r²SCAN. r²SCAN's barrier is from single points on the deciding structures, at 520 eV with 2×2×2 k-points. Those runs were made earlier, and aren't among the times below.", "known_error": "It missed 20 measured barriers in covalent semiconductors by 0.11 eV on average (at worst 0.75 too low).", "doubts": ["Some of these results are doubtful; see the notes after them."], "barrier_eV": 2.1, "notes_on_the_results": {"doubts": ["If the spin changes on the way, to 1 unpaired electrons, the barrier in r²SCAN could be as low as 1.89 eV. The crossing between the spins wasn't calculated.", "If the spin changes on the way, to 1 unpaired electrons, the barrier in HSE06 could be as low as 2.06 eV. The crossing between the spins wasn't calculated. That was in the earlier runs, in which HSE06 also relaxed the structures."]}}, {"method": "HSE06", "program": "dft", "how": "r²SCAN's value, plus the change from r²SCAN to HSE06 in self-consistent single points, in 64 sites at 520 eV with 2×2×2 k-points.", "known_error": "It missed 20 measured barriers in covalent semiconductors by 0.14 eV on average (at worst 0.76 too low).", "barrier_eV": 2.25}, {"method": "RPA+ on r²SCAN's orbitals", "program": "dft", "how": "r²SCAN's value, plus the change from r²SCAN to exact exchange with random-phase correlation and a local short-range correction, evaluated once on r²SCAN's orbitals. That is for the whole cell of 64 sites at 500 eV, without the cores' correlation, at the one k-point (½, ½, 0).", "known_error": "It missed 19 measured barriers in covalent semiconductors by 0.11 eV on average (at worst 0.78 too low). Another k-point moved its change by up to 0.24 eV in a test with a small gap, and by 0.03 or less in four others.", "barrier_eV": 2.29, "each_run_with_its_scf": ["59.4 minutes on 32 vCPUs, with 24 GiB", "20.1 minutes on 32 vCPUs, with 24 GiB"]}, {"method": "RPA+ on HSE06's orbitals", "program": "dft", "how": "HSE06's value, plus the change from HSE06 to exact exchange with random-phase correlation and a local short-range correction, evaluated once on HSE06's orbitals. That is for the whole cell of 64 sites at 500 eV, without the cores' correlation, at the one k-point (½, ½, 0).", "known_error": "It missed 20 measured barriers in covalent semiconductors by 0.11 eV on average (at worst 0.77 too low). Other k-points moved its change by up to 0.05 eV in five hops in Si and Ge.", "barrier_eV": 2.27, "each_run_with_its_scf": ["53.4 minutes on 32 vCPUs, with 33 GiB", "72.4 minutes on 32 vCPUs, with 33 GiB"]}, {"method": "CCSD(T) embedded in RPA+", "program": "dft", "how": "The value in RPA+ on HSE06's orbitals, plus the change when coupled cluster with singles, doubles and perturbative triples replaces it for a region around the defect, in the same cell and at the same k-point. It keeps about 8 to 11 virtual natural orbitals for each occupied one, with an MP2 correction for more. The rest of the crystal stays in RPA+.", "known_error": "It missed 20 measured barriers in covalent semiconductors by 0.11 eV on average (at worst 0.73 too low). A larger region or more virtual orbitals moved it by up to 0.03 eV in five simple closed-shell hops.", "why_null": "It wasn't run, since a region of whole shells, with all the nearest neighbours of the atoms that change, would have over about 33 occupied orbitals, the limit that was set for these machines' memory.", "barrier_eV": null}], "structures": {"about": "r²SCAN's places in the smaller cell, in Å, of the atoms near the change, at the minimum and then at the saddle, where like atoms are paired by nearness. The saddle needn't lie beside the minimum, so the arrows needn't show a single hop, and an atom's periodic image may be nearer to the guest than the place that is shown.", "unit_cell_ang": [[5.451, 0.0, 0.0], [0.0, 5.451, 0.0], [0.0, 0.0, 5.451]], "supercell_ang": [[0.0, 0.0, 10.902], [10.902, 0.0, 0.0], [0.0, 10.902, 0.0]], "atoms": ["Ta 0.00 0.00 0.00 → -0.60 0.61 -0.53", "P -2.72 0.00 0.00 → -2.86 -0.10 -0.06", "P 0.00 2.72 0.00 → 0.08 2.88 -0.04", "P 0.00 0.00 -2.72 → 0.00 -0.01 -2.80", "Ga -1.51 1.51 1.51 → -1.40 1.42 1.77", "Ga 1.51 -1.51 1.51 → 1.30 -1.33 1.33", "Ga -1.51 -1.51 -1.51 → -1.49 -1.72 -1.43", "Ga 1.51 1.51 -1.51 → 1.71 1.51 -1.43", "P 0.00 0.00 2.72 → 0.03 -0.04 2.85", "P 0.00 -2.72 0.00 → 0.00 -2.80 0.01", "P 2.72 0.00 0.00 → 2.76 0.00 0.01"]}, "run_times": ["r²SCAN single point, in the DFT code, 2 runs (65 atoms): 98 to 122 s each on 16 vCPUs (Intel Xeon).", "HSE06 single point, in the DFT code, 2 runs (65 atoms): 718 to 1,025 s each on 16 vCPUs (Intel Xeon).", "RPA+ single point on r²SCAN's orbitals, in the DFT code, 2 runs (65 atoms): 1,207 to 3,566 s each on 32 vCPUs (AMD EPYC, Intel Xeon).", "RPA+ single point on HSE06's orbitals, in the DFT code, 2 runs (65 atoms): 3,205 to 4,348 s each on 32 vCPUs (Intel Xeon)."]}